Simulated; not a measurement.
{"formula": "Ba6Ir5O16", "space_group": "Cmce", "property": "orbital make-up of the electronic states", "method": {"name": "r²SCAN, with Löwdin's projections of the states", "program": "our DFT code", "known_error": "In our tests on 61 crystals, our DFT code and VASP agreed within 0.05 eV on a centre and 1 point on a share nine times in ten, but another choice of orbitals often changes a share by 10 to 60% of itself, and typically moves a centre by 0.1 eV, or by 0.3 for an early metal's d and 0.7 for a metal's p."}, "notes": ["Our DFT code projects the states on free atoms' orbitals, made orthogonal by Löwdin's method, and our own script averages over energy, so counts and shares are approximate.", "A shell's centre is the mean energy of the middle 80% of its filled states, over all its element's atoms, and its marks are the means around their 10% and 90% points. Its count includes its share of the bonds, so a formally empty shell has one too.", "What a shell has below the lowest energy that is counted, as in the 2s bands of N, O and F, is left out, so its count can be short.", "Energies are from the Fermi level, and states are counted down to −12 eV, or −17 for Ba 5p. A shell may have gaps between its marks, so its centre is a mean and needn't be a level. Weight in a distant band can pull a mark far out, and the centre too.", "Densities of states are of both spins, and are converged to about 5%, except beside narrow peaks and in dips. Those at the Fermi level are averaged over about 0.1 eV, so beside a steep edge they take in its tail.", "The rest of the states lies in shells that aren't named, such as most elements' outer s, or in no orbital, as between the atoms. Most metals' empty p shells aren't projected on, so their neighbours' counts and shares take in part of that weight.", "The empty d shell of Ba is projected on for the shares, and not for the counts.", "The d shell of Ba is wide enough to take in part of the neighbours' states, so its weight at the Fermi level can be too high.", "These states are calculated without spin–orbit coupling, which would split Ba 5p and Ir 5d.", "The remaining notes are on the crystal's structure and ground state.", "Without a U, r²SCAN can turn an insulating oxide or halide with moments into a metal.", "r²SCAN can give a metal moments that are too large, or that the real one lacks, and can choose the wrong order."], "caution": "The crystal's structure or ground state is in some doubt; see the notes after the results.", "values": {"filled_shells": {"Ba 5p": {"electrons_per_atom": 5.9, "centre_eV": -12.26, "lower_mark_eV": -12.6, "upper_mark_eV": -11.0}, "Ir 5d": {"electrons_per_atom": 6.7, "centre_eV": -3.99, "lower_mark_eV": -7.2, "upper_mark_eV": -0.4}, "O 2p": {"electrons_per_atom": 5.0, "centre_eV": -4.0, "lower_mark_eV": -6.7, "upper_mark_eV": -1.3}}, "states_at_the_fermi_level_per_eV_per_atom": 0.27, "mean_states_per_eV_per_atom_in_ranges_from_the_fermi_level": {"−1.5 to 0 eV": 0.48, "−0.3 to 0 eV": 0.64, "0 to 0.3 eV": 0.17, "0 to 1.5 eV": 0.12}, "shares_at_the_fermi_level_percent": {"Ir 5d": 52, "O 2p": 43, "Ba 5d": 3, "the rest": 2}, "states_at_the_fermi_level_per_eV_per_atom_of_its_element": {"Ba 5d": 0.038, "Ir 5d": 0.75, "O 2p": 0.19}}, "structure": {"cell": {"a": 5.773, "b": 13.265, "c": 21.007}, "sites": [["Ba", "8f", 0, 0.0902, 0.3235], ["Ba", "8f", 0, 0.1139, 0.8319], ["Ba", "8f", 0, 0.1425, 0.5219], ["Ir", "4a", 0, 0, 0], ["Ir", "8f", 0, 0.1265, 0.0946], ["Ir", "8f", 0, 0.2483, 0.1857], ["O", "8e", 0.25, 0.2467, 0.25], ["O", "8f", 0, 0.0894, 0.1897], ["O", "8f", 0, 0.1043, 0.6891], ["O", "8f", 0, 0.1549, 0.0002], ["O", "16g", 0.2297, 0.2393, 0.1142], ["O", "16g", 0.2323, 0.0171, 0.0725]], "relaxed_in": "r²SCAN", "starting_structure": "a guess, made by putting other elements into another crystal's structure, and relaxing or resizing it with learned potentials"}, "ground_state": {"method": "r²SCAN", "program": "our DFT code", "energy_above_hull_meV_per_atom": 0, "magnetic_order": "ferromagnetic", "kind_of_order_is_decided_in_this_method": false}, "notes_on_the_results": {"notes": ["Within 1.5 eV of the Fermi level the density of states, per eV and atom and averaged over about 0.1 eV, is highest (0.70) at −0.20 eV. It stays above half of that from −0.97 to −0.03 eV. Within 1.5 eV of the Fermi level it is lowest (0.000) at the upper end of that range.", "The remaining notes are on the crystal's structure and ground state.", "The crystal's relaxation began in space group Cmc2_1 with 54 atoms in the primitive cell, and ended within 0.03 Å of the higher symmetry of space group Cmce.", "The magnetic order is undecided, since the lowest states are too close to rank with confidence.", "The ground state's Fermi level lies about 0.5 eV below a gap of about 0.3 eV, with 6 holes between them for every 54 atoms.", "Spin–orbit coupling takes the ground state's density of states at the Fermi level from 0.27 to 0.38 per eV per atom."]}, "run_times": {"this_property": ["Our DFT code, r²SCAN single point with density of states, 2 runs (54 atoms, 147 k-points, 676-point k-mesh for the density of states, spin-polarised): 35 to 40 min each on 16 vCPUs (AMD EPYC).", "Of these, the runs added for the analysis of the shells (methods run: r²SCAN) used 11 vCPU-hours.", "Of these, the runs added for the analysis of the Fermi level (methods run: r²SCAN) used 9.3 vCPU-hours.", "A calculation may also rest on runs that weren't added for it."]}}